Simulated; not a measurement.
{"material": "Pnma Ca₂Ge(100) on R-3m BaNiF₆(11-20)", "family": "junctions of semiconductors and insulators", "design": {"substrate": "BaNiF6", "film": "Ca2Ge", "fit": 1}, "method": "Our DFT code. r²SCAN+rVV10 with PAW at 480 eV and a dipole correction, on two stoichiometric slabs that meet at one interface, in vacuum. A metal's slab is about 12 Å thick, and another's about 18 to 22 Å, or less in the densest crystals. The learned potential PET-MAD, with D3, thins the strained film, relaxes each slab's far face, and searches the placings of a few stored endings. It moves a magnetic metal, and some other magnets, only as a whole, and those thin as a usual metal does. For up to three pairs of endings, DFT then relaxes up to 6 Å on each side of the interface, with the rest of the film rigid, and the same atoms of each slab alone. The values are those of the pair with the highest work of separation less the cost of its two cuts, which is the potential's less what the bare slabs gain in DFT. Band edges are the unstrained bulk crystals' in HSE06, plus spin–orbit shifts from r²SCAN in VASP where an element is as heavy as Cu (in a magnet, only with Se, Br, Te or I). They are lined up by the atoms' potentials in each slab's middle, and followed to the interface along any field there. Where a metal's carriers enter r²SCAN's own bands, they are read just behind the relaxed atoms. The crystals were relaxed once beforehand in VASP's r²SCAN+rVV10, and PET-MAD ranked their faces.", "check_against_measurements": {"summary": "The valence offsets were compared with published measurements on 103 pairs, whatever face was measured, and the conduction offsets on 40, many of them derived from measured gaps. They were 0.91 and 0.93 eV off (root mean square). Half of the valence offsets were within 0.38 eV, but 19 missed by over 1 eV, and the worst by 3.9 eV. Sorted afterwards, those with a face that is said to be made neutral by a partly filled plane, or with a warning of a field, did no better than predicting no change, and those with a gap of over 6 eV were about 1.2 eV off. The work and the dipole are unchecked. About a fifth of the library was added after this comparison: most of its magnets, ordered alloys and semimetals, every crystal of over 24 atoms, and those with Pr, Nd or a noble gas.", "properties": {"valence offset": {"bar": "missed, with a mean error in a change of 0.92 eV, against a bar of 0.35 and 1.76 for predicting no change", "least_change_taken_as_resolved": "0.95 eV"}, "conduction offset": {"bar": "missed, with a mean error in a change of 0.70 eV, against a bar of 0.35 and 1.42 for predicting no change", "least_change_taken_as_resolved": "0.95 eV"}}}, "no_result": "In the learned potential PET-MAD the two crystals' atoms mix at once, so the search found no abrupt interface.", "run_times": ["r²SCAN+rVV10 potentials and edges of a bulk crystal in our DFT code, 2 runs (8 to 12 atoms): 6 s each on 16 vCPUs (AMD EPYC).", "HSE06 band edges of a bulk crystal in our DFT code, 2 runs (8 to 12 atoms): 9 to 10 s each on 16 vCPUs (AMD EPYC)."]}